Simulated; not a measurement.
{"material": "Ni3Sb", "structure_type": "space group Pmmn", "space_group": "Pmmn (59)", "method": "Plane-wave PAW DFT, on a perfect, fully ordered crystal. r²SCAN, PBEsol and RPBE each relaxed it at 0 K within its space group, and searched its primitive cell for a lower electronic or magnetic state. Each keeps its own lattice. The main method is r²SCAN, whose lattice and moments any further method takes, with no such search. Spin–orbit coupling is left out unless it's named. The values are thermal means at 295 K over the interpolated bands' Fermi surface, of both spins. ρλ is the resistivity times the mean free path if every state has the same path, and at equal specularity and reflection a lower one usually means that walls and grain boundaries cost less. Its mean is that of the mean conductivity. The ballistic conductance is per area of the named plane. Sheets are counted in the double-zone scheme where the space group sticks bands together. A separate HSE06 run did search for a lower state, and the doubts give its result. These values have no lab check of their own.", "conventional_cell_by_method": {"r²SCAN": {"a_A": 4.2447, "b_A": 5.2729, "c_A": 4.479}, "PBEsol": {"a_A": 4.22, "b_A": 5.2511, "c_A": 4.4795}, "RPBE": {"a_A": 4.3224, "b_A": 5.3793, "c_A": 4.5904}}, "primitive_cell_in_r²SCAN": {"vectors_A": [[4.2447, 0.0, 0.0], [0.0, 5.2729, 0.0], [0.0, 0.0, 4.479]], "fractional_sites": [["Ni", 0.0, 0.0, 0.1851], ["Ni", 0.5, 0.5, 0.8149], ["Ni", 0.0, 0.7504, 0.6731], ["Ni", 0.0, 0.2496, 0.6731], ["Ni", 0.5, 0.2504, 0.3269], ["Ni", 0.5, 0.7496, 0.3269], ["Sb", 0.0, 0.5, 0.179], ["Sb", 0.5, 0.0, 0.821]]}, "doubts": ["Some of these results are doubtful; see the notes after them."], "by_method": {"r²SCAN": {"rho_lambda_1e-16_ohm_m2": {"along a": 6.82, "along b": 11.4, "along c": 8.75, "mean": 8.61}, "ballistic_conductance_1e15_S_m2": {"(001)": 0.858, "(100)": 0.975, "(010)": 0.743, "(110)": 0.922, "(101)": 0.959, "(011)": 0.796, "(111)": 0.896, "mean over all planes": 0.871}, "area_of_both_spins_per_A2": 35.5, "mean_speed_1e5_m_s": 4.49, "states_per_eV_and_atom": 0.711}, "PBEsol": {"rho_lambda_1e-16_ohm_m2": {"along a": 6.8, "along b": 11.8, "along c": 8.87, "mean": 8.7}, "ballistic_conductance_1e15_S_m2": {"(001)": 0.847, "(100)": 0.975, "(010)": 0.726, "(110)": 0.913, "(101)": 0.955, "(011)": 0.781, "(111)": 0.889, "mean over all planes": 0.862}, "area_of_both_spins_per_A2": 35.1, "mean_speed_1e5_m_s": 4.25, "states_per_eV_and_atom": 0.732}, "RPBE": {"rho_lambda_1e-16_ohm_m2": {"along a": 7.15, "along b": 12.5, "along c": 9.39, "mean": 9.19}, "ballistic_conductance_1e15_S_m2": {"(001)": 0.802, "(100)": 0.928, "(010)": 0.686, "(110)": 0.867, "(101)": 0.905, "(011)": 0.738, "(111)": 0.843, "mean over all planes": 0.816}, "area_of_both_spins_per_A2": 33.3, "mean_speed_1e5_m_s": 3.86, "states_per_eV_and_atom": 0.828}, "r²SCAN with spin–orbit coupling": {"rho_lambda_1e-16_ohm_m2": {"along a": 6.89, "along b": 11.7, "along c": 8.84, "mean": 8.74}, "ballistic_conductance_1e15_S_m2": {"(001)": 0.848, "(100)": 0.96, "(010)": 0.725, "(110)": 0.912, "(101)": 0.947, "(011)": 0.785, "(111)": 0.884, "mean over all planes": 0.859}, "area_of_both_spins_per_A2": 35.0, "mean_speed_1e5_m_s": 4.41, "states_per_eV_and_atom": 0.711}, "LAK": {"rho_lambda_1e-16_ohm_m2": {"along a": 6.81, "along b": 11.3, "along c": 8.69, "mean": 8.56}, "ballistic_conductance_1e15_S_m2": {"(001)": 0.863, "(100)": 0.979, "(010)": 0.751, "(110)": 0.926, "(101)": 0.963, "(011)": 0.804, "(111)": 0.9, "mean over all planes": 0.876}, "area_of_both_spins_per_A2": 35.7, "mean_speed_1e5_m_s": 4.57, "states_per_eV_and_atom": 0.7}, "TASK": {"rho_lambda_1e-16_ohm_m2": {"along a": 6.8, "along b": 11.2, "along c": 8.76, "mean": 8.57}, "ballistic_conductance_1e15_S_m2": {"(001)": 0.859, "(100)": 0.977, "(010)": 0.751, "(110)": 0.929, "(101)": 0.961, "(011)": 0.801, "(111)": 0.901, "mean over all planes": 0.875}, "area_of_both_spins_per_A2": 35.7, "mean_speed_1e5_m_s": 4.72, "states_per_eV_and_atom": 0.678}, "HSE06": {"rho_lambda_1e-16_ohm_m2": {"along a": 6.73, "along b": 11.4, "along c": 8.51, "mean": 8.47}, "ballistic_conductance_1e15_S_m2": {"(001)": 0.885, "(100)": 0.984, "(010)": 0.755, "(110)": 0.937, "(101)": 0.98, "(011)": 0.81, "(111)": 0.908, "mean over all planes": 0.885}, "area_of_both_spins_per_A2": 36.1, "mean_speed_1e5_m_s": 6.84, "states_per_eV_and_atom": 0.458}}, "mean_rho_lambda": {"range_across_methods_as_percent_of_their_mean": 8.3, "over_copper's_in_the_same_functional": {"r²SCAN": 1.31, "PBEsol": 1.33, "RPBE": 1.33, "r²SCAN with spin–orbit coupling": 1.33, "LAK": 1.3, "TASK": 1.3, "HSE06": 1.29}}, "sheets_in_r²SCAN_at_0_K_with_at_least_1_percent_of_the_area": [{"copies": 1, "form": "open", "percent_of_the_area": 58.0, "mean_speed_1e5_m_s": 4.49}, {"copies": 1, "form": "open", "percent_of_the_area": 27.0, "mean_speed_1e5_m_s": 4.59}, {"copies": 2, "form": "closed, around holes", "percent_of_the_area": 16.0, "mean_speed_1e5_m_s": 4.29}], "percent_of_the_projected_states_within_0.1_eV_of_the_Fermi_level_in_r²SCAN": {"Ni s": 4, "Ni p": 3, "Ni d": 79, "Sb s": 2, "Sb p": 12}, "notes_on_the_results": {"doubts": ["In HSE06 the program warned of a possible lower state, with a gap or unpaired spins, though true metals can get that warning too. A search of the primitive cell found one 31 meV an atom lower, with opposed moments of up to 0.77 µB. All other HSE06 values here are of the higher state. In HSE06 the lower one's mean ρλ is 11.4e-16 Ω m², or 1.35 times the higher one's. Hybrids tend to overstate metals' magnetism, and no finer mesh was tried, so the real crystal may have no such state."]}, "run_times": ["r²SCAN relaxation of the crystal, with a search for lower electronic states, in the DFT code (8 atoms): 118 s on 32 vCPUs (AMD EPYC).", "PBEsol relaxation of the crystal, with a search for lower electronic states, in the DFT code (8 atoms): 52 s on 32 vCPUs (AMD EPYC).", "RPBE relaxation of the crystal, with a search for lower electronic states, in the DFT code (8 atoms): 250 s on 32 vCPUs (Intel Xeon).", "r²SCAN Fermi surface, in the DFT code (8 atoms): 30 s on 16 vCPUs (AMD EPYC).", "PBEsol Fermi surface, in the DFT code (8 atoms): 28 s on 16 vCPUs (AMD EPYC 9755).", "RPBE Fermi surface, in the DFT code (8 atoms): 33 s on 16 vCPUs (AMD EPYC).", "r²SCAN with spin–orbit coupling Fermi surface, in the DFT code (8 atoms): 102 s on 16 vCPUs (AMD EPYC 9755).", "LAK Fermi surface, in the DFT code (8 atoms): 53 s on 16 vCPUs (Intel Xeon).", "TASK Fermi surface, in the DFT code (8 atoms): 24 s on 16 vCPUs (AMD EPYC).", "HSE06 Fermi surface, in the DFT code (8 atoms): 67 s on 16 vCPUs (AMD EPYC).", "HSE06 Fermi surface after a search for lower electronic states, in the DFT code (8 atoms): 2,485 s on 16 vCPUs (Intel Xeon 6975P-C)."]}